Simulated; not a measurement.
{"film": "amorphous InGaZnO₄", "defect": "one added O", "series": "Added O atoms in amorphous InGaZnO₄, from site to site", "method": "Plane-wave PAW DFT in our DFT code, at the one k-point (¼, ¼, ¼) and at the film's own fixed lattice. r²SCAN found the structures, with the middle of a smooth cutoff at 330 eV in the searches and then at 540 eV. HSE06, DD-PBE0 and HISS are single points at those structures, at 510 eV. DD-PBE0 has 1/ε∞ = 0.276 of exact exchange, by the film's calculated ε∞, and HISS is a double range-separated hybrid. An even number of electrons was relaxed without spin, and then tested for a lower magnetic state in r²SCAN, but in the hybrids only at a peroxide's saddles with a narrow gap. \"HSE06, relaxed\" is no single point, but has each structure converged again in HSE06. At each charge DFT relaxed starting structures about the site. Where a first round of those gave a form of the wanted sort, with an even number of electrons, a learned potential proposed more. The lowest form of that sort was taken, which needn't be the lowest in the cell. Where hops were searched, it then settled, step by step, into any lower minimum that it reaches with its charge kept, either over less than 0.2 eV or, if that minimum is no hop away, by a way no higher than its lowest hop. The film wasn't annealed about it. At −2 the added O is an oxide ion like the rest, and is taken to be the one that is left over when all O are matched to the perfect film's sites by the least movement. At 0 two O are bonded, as a peroxide. The first starts lay within about 3.5 Å of the chosen O, and were followed wherever they relaxed to. The charge −1, which has one hole within 4.2 Å of the added O, was searched from their forms. A single hole counts as trapped if two atoms have at least 0.45 of its spin in r²SCAN, by Hirshfeld's moments. r²SCAN tends to spread a hole, and to distort the film too little about it. It may find none where a hybrid would, and the hybrids' single points may bind one too weakly. That, or a missed form, would make the correlation energy U too low. So a hole was also relaxed in HSE06 directly, with the metals pushed back from one O near the defect, and the spin set there. It began from r²SCAN's lowest minimum, or from the form with no hole, and r²SCAN's starts may include its result. In \"HSE06, relaxed\", levels and comparisons between sites take the lower of the two forms, unless that hole went over 4.2 Å away. Where it's over 0.1 eV the lower, those comparisons leave out the other methods' values that involve this charge, as a film's means always do. They leave out those values in every method where HSE06's hole didn't stay at the defect, and r²SCAN's lies over 0.2 eV above one that spread or went elsewhere. A hop moves the defect by over 1.5 Å, or changes which anions are bonded to each other. It keeps its charge all the way, and in r²SCAN has a barrier back of at least 0.15 eV. Ways on which the charge leaves for a band weren't aimed at, and don't count. An oxide ion often moves by pushing on the next, so any O within 3 Å of it may make that move. But where the spare's own place moves no more than 1.5 Å, it's called a rearrangement, and isn't ranked among the ion's hops. A peroxide's paths were searched without spin, so a lower one on which its two holes part would be missed. A hop's barrier is r²SCAN's highest saddle over the start, with no zero-point energy or correction for images. Where it has several, those within 0.1 eV of that one were tested too, and some lower ones, as where its prefactor is large. So was every saddle at which a peroxide's bond is over 1.6 Å long, or shared with a third O, as the hybrids raise those. Its rate adds the waiting time over any of them that lengthens the wait by a quarter or more in some method. An untested one may still be the slowest. A rate is along that one way, and counts no time in any minimum but the start. A hop's end may fall further. A single hop may be undone, so these aren't the activation energies of diffusion. Climbing-image nudged elastic bands (NEBs) ran towards the likeliest neighbouring minima. A saddle was sought at each hump, and any that converged was relaxed down both sides, until saddles, or NEBs with no hump, joined the two ends, or a few rounds had run. The lowest hops found are given, with each sort of end in turn. Rates are from harmonic transition-state theory with quantum modes and no thermal expansion, times Skodje and Truhlar's tunnelling factor for a parabolic barrier. A prefactor is one saddle's rate divided by exp(−barrier/kT), so it includes the zero-point energy, which the barrier leaves out. Every method's rate has r²SCAN's prefactor, in which any other mode within 15 cm⁻¹ of zero counts as 15. The modes are the whole cell's, at the lower cutoff. Structures and charges are r²SCAN's. A way that was still unjoined after a few rounds of NEBs was dropped, unless those put it under every joined hop, in which case more were run. In, Ga and Zn count as bonded to O, F or N within 2.65, 2.35 and 2.5 Å, and to Cl within 0.35 more. Two anions are bonded within 2.1 Å, or 2.3 with Cl. A metal's count of O leaves out an added O₂. Its bond to O is broken or made if it passes that length by 0.15 Å on both sides.", "film's_making": "The film is modelled by 8 cubic, periodic and stoichiometric cells of 168 atoms, with no surface and no hydrogen of their own. A learned potential cooled each from a melt, at 10 K/ps from 1,900 to 700 K, at no pressure. r²SCAN relaxed the cells to zero pressure, though a cube keeps a shear stress of about 1 GPa, and aged them: it put a vacancy (neutral, and +2) or a proton at each O, or a hydride beside each metal atom, relaxed, undid that and relaxed again, and kept any form that was over 0.04 eV lower with no O–O or metal–metal bond. A wider search can still find lower ones. A sputtered or ALD film isn't made so, and its structure may differ.", "known_errors": "At 14 sites of seven such defects in two compositions, r²SCAN's search was repeated with about twice the starts and paths. Two, of F and Cl in an O's place, found lower starts and hadn't ended. Of the others' 14 lowest barriers, eight stayed within 0.05 eV, and six fell, by 3 to 23%, so a lower hop is often missed. Converged again in cells four times as large, in r²SCAN at the lower cutoff, 13 barriers moved by 0.06 eV (root mean square; 4% of their mean), and one of them by about 20%. Another, which moves 26 atoms, didn't converge there. At the same structures, 94 r²SCAN barriers, none of them O₂'s, differed in VASP by 0.05 eV (root mean square; 4% of their mean), and the oxide ion's by 9%. Against the RPA at the same structures, 131 barriers of F, Cl, N₂ and the oxide ion differed by 8% in r²SCAN, 4% in HSE06, 5% in DD-PBE0 and 14% in HISS (root mean squares, over their mean of 1.3 eV). But 31 of a peroxide were on average 5% under the RPA's in r²SCAN, and 28% over it in HSE06, 33% in DD-PBE0 and 55% in HISS. These defects' prefactors weren't tested, and nor was the harmonic approximation.", "lab_check": "We know of no measured barrier or rate that is surely this defect's, so these values are unchecked.", "cell": {"atoms": "In24 Ga24 Zn24 O96", "side_Å": 12.84, "film's_density_g/cm³": 5.84}, "site": "cell 5, site 92, an O that was chosen at random, apart from its cell's others", "charges": [{"charge": "−2", "start": {"it_is": "an oxide ion", "its_anions": [{"atom": "O", "its_metals_(and_how_many_O_each_has)": "Ga at 1.94 Å (5 O), Ga at 2.02 Å (5 O), In at 2.22 Å (6 O), In at 2.36 Å (7 O)", "Bader_charge_e": -1.33}]}, "other_charges'_lowest_forms,_with_electrons_at_the_conduction_edge": {"0": {"away_Å": 7.5, "over_this_start,_with_that_move_but_no_barrier_eV": {"r²SCAN": 1.25, "HSE06": 1.47, "DD-PBE0": 2.26, "HISS": 2.21, "HSE06, relaxed": 1.51}}, "−1": {"away_Å": 0.1, "over_this_start,_with_that_move_but_no_barrier_eV": {"r²SCAN": 1.16, "HSE06": 1.53, "DD-PBE0": 1.96, "HISS": 2.09, "HSE06, relaxed": 1.56}}}, "search": "22 relaxations at neighbouring places, 14 NEBs and 18 saddles, some of which may be the same", "hops": [{"hop": "the spare oxide ion moves on", "the_spare's_place_moves,_whichever_O_takes_it,_by_Å": 4.37, "saddles_on_the_way": 1, "film's_change": {"furthest_move": "O by 1.83 Å", "move_over_0.5_Å": "3 O, 2 Zn, 2 In and 1 Ga", "bonds_broken": "4 In–O and 2 Ga–O", "bonds_made": "3 In–O and 2 Zn–O"}, "saddle": {"its_unstable_mode_moves_most": "O", "moving_O's_metals": "Ga at 1.91 Å (4 O), Ga at 2.03 Å (5 O), Zn at 2.23 Å (5 O)", "atoms_within_3.5_Å_of_the_moving_O_xyz": "O 0.00 0.00 0.00; Ga -0.29 0.89 1.67; Ga -1.59 0.98 -0.79; Zn -0.23 -1.67 -1.46; O -1.95 -0.75 -1.61; O -2.04 1.39 1.06; In 0.91 -2.04 1.49; O -0.03 -0.60 2.73; O 1.06 2.19 1.68; O -0.82 2.39 -1.72; O 0.51 -3.05 -0.25; O 1.52 -1.60 -2.37; In 1.25 2.26 -2.31", "imaginary_wavenumber_cm⁻¹": 73}, "end": {"it_is": "an oxide ion", "its_anions": [{"atom": "O", "its_metals_(and_how_many_O_each_has)": "Ga at 1.88 Å (4 O), Zn at 2.06 Å (5 O), In at 2.11 Å (7 O)", "Bader_charge_e": -1.31}]}, "end_over_the_start_eV": {"r²SCAN": 0.2, "HSE06": 0.16, "DD-PBE0": 0.16, "HISS": 0.13, "HSE06, relaxed": 0.15}, "barrier_eV": {"r²SCAN": 0.69, "HSE06": 0.74, "DD-PBE0": 0.77, "HISS": 0.93, "HSE06, relaxed": 0.74}, "barrier's_range_across_methods": {"eV": 0.24, "percent_of_their_mean": 31}, "zero-point_change_eV": -0.06, "rates": {"100 °C": {"prefactor_THz": 94.0, "log10_of_the_rate_per_second": {"r²SCAN": 4.7, "HSE06": 3.9, "DD-PBE0": 3.5, "HISS": 1.5, "HSE06, relaxed": 4.0}, "range_in_decades": 3.2}, "250 °C": {"prefactor_THz": 75.0, "log10_of_the_rate_per_second": {"r²SCAN": 7.2, "HSE06": 6.7, "DD-PBE0": 6.4, "HISS": 5.0, "HSE06, relaxed": 6.8}, "range_in_decades": 2.3}, "400 °C": {"prefactor_THz": 68.0, "log10_of_the_rate_per_second": {"r²SCAN": 8.7, "HSE06": 8.3, "DD-PBE0": 8.0, "HISS": 6.9, "HSE06, relaxed": 8.3}, "range_in_decades": 1.8}}}, {"hop": "the spare oxide ion moves on", "the_spare's_place_moves,_whichever_O_takes_it,_by_Å": 3.83, "saddles_on_the_way": 1, "film's_change": {"furthest_move": "O by 2.10 Å", "move_over_0.5_Å": "9 O, 2 Zn and 1 Ga", "bonds_broken": "5 In–O, 4 Ga–O and 4 Zn–O", "bonds_made": "2 In–O, 3 Ga–O and 3 Zn–O"}, "saddle": {"its_unstable_mode_moves_most": "O", "moving_O's_metals": "Ga at 1.84 Å (4 O), In at 2.09 Å (6 O), In at 2.49 Å (6 O)", "atoms_within_3.5_Å_of_the_moving_O_xyz": "O 0.00 0.00 0.00; Ga -0.40 1.63 0.76; In 1.62 -1.05 0.80; O -1.15 0.50 -2.14; In -0.45 -1.52 -1.92; O 0.67 -2.52 -0.47; O 1.05 2.48 0.05; In -2.68 0.06 -0.42; In 0.82 1.46 -2.25; O 0.41 -1.19 2.55; O -2.11 2.05 0.11; O -2.20 -1.91 -0.89; O -0.72 1.57 2.54; Ga -1.34 -1.66 2.38; O 2.45 0.63 2.03; O 1.39 -0.83 -2.88; O -2.79 -0.79 1.62", "imaginary_wavenumber_cm⁻¹": 99}, "end": {"it_is": "an oxide ion", "its_anions": [{"atom": "O", "its_metals_(and_how_many_O_each_has)": "Ga at 1.79 Å (4 O), Zn at 1.93 Å (4 O), In at 2.08 Å (6 O)", "Bader_charge_e": -1.31}]}, "end_over_the_start_eV": {"r²SCAN": 0.65, "HSE06": 0.57, "DD-PBE0": 0.55, "HISS": 0.45, "HSE06, relaxed": 0.56}, "barrier_eV": {"r²SCAN": 0.97, "HSE06": 0.97, "DD-PBE0": 0.98, "HISS": 1.01, "HSE06, relaxed": 0.97}, "barrier's_range_across_methods": {"eV": 0.04, "percent_of_their_mean": 5}, "zero-point_change_eV": 0.0, "rates": {"100 °C": {"prefactor_THz": 4.7, "log10_of_the_rate_per_second": {"r²SCAN": -0.4, "HSE06": -0.5, "DD-PBE0": -0.5, "HISS": -1.0, "HSE06, relaxed": -0.4}, "range_in_decades": 0.6}, "250 °C": {"prefactor_THz": 4.9, "log10_of_the_rate_per_second": {"r²SCAN": 3.3, "HSE06": 3.3, "DD-PBE0": 3.3, "HISS": 3.0, "HSE06, relaxed": 3.4}, "range_in_decades": 0.4}, "400 °C": {"prefactor_THz": 5.0, "log10_of_the_rate_per_second": {"r²SCAN": 5.4, "HSE06": 5.4, "DD-PBE0": 5.4, "HISS": 5.1, "HSE06, relaxed": 5.5}, "range_in_decades": 0.3}}, "notes": ["Much of the cell rearranges on the way, so its barrier and prefactor may depend strongly on the cell's size."]}], "barriers_of_the_other_hops_that_were_found,_in_r²SCAN_at_the_lower_cutoff_eV": [1.11, 1.44, 1.61, 1.73]}, {"charge": "0", "start": {"it_is": "a peroxide ion", "bonds": ["O–O at 1.483 Å"], "its_anions": [{"atom": "O", "its_metals_(and_how_many_O_each_has)": "Zn at 1.95 Å (5 O), Zn at 2.06 Å (5 O)", "Bader_charge_e": -0.69}, {"atom": "O", "its_metals_(and_how_many_O_each_has)": "Ga at 1.90 Å (4 O), In at 2.32 Å (6 O)", "Bader_charge_e": -0.71}]}, "other_charges'_lowest_forms,_with_electrons_at_the_conduction_edge": {"−1": {"away_Å": 7.5, "over_this_start,_with_that_move_but_no_barrier_eV": {"r²SCAN": -0.09, "HSE06": 0.07, "DD-PBE0": -0.3, "HISS": -0.12, "HSE06, relaxed": 0.05}}, "−2": {"away_Å": 7.5, "over_this_start,_with_that_move_but_no_barrier_eV": {"r²SCAN": -1.25, "HSE06": -1.47, "DD-PBE0": -2.26, "HISS": -2.21, "HSE06, relaxed": -1.51}}}, "search": "36 relaxations at neighbouring places, 11 NEBs and 13 saddles, some of which may be the same", "hops": [{"hop": "the O–O bond passes to another pair of O", "saddles_on_the_way": 2, "film's_change": {"furthest_move": "O by 2.10 Å", "move_over_0.5_Å": "3 O, 2 Zn, 1 In and 1 Ga", "bonds_broken": "2 In–O and 2 Zn–O", "bonds_made": "3 In–O, 1 Ga–O and 2 Zn–O"}, "saddle": {"its_unstable_mode_moves_most": "O", "bonds": ["O–O at 1.894 Å", "O–O at 1.935 Å"], "its_anions": [{"atom": "O", "its_metals_(and_how_many_O_each_has)": "Ga at 1.86 Å (4 O), Zn at 1.97 Å (4 O), Zn at 2.06 Å (4 O)", "Bader_charge_e": -1.02}, {"atom": "O", "its_metals_(and_how_many_O_each_has)": "Ga at 1.91 Å (5 O), Zn at 2.19 Å (5 O), In at 2.24 Å (6 O)", "Bader_charge_e": -1.04}, {"atom": "O", "its_metals_(and_how_many_O_each_has)": "Ga at 2.04 Å (5 O), Zn at 2.29 Å (5 O)", "Bader_charge_e": -0.66}], "moving_O's_metals": "Ga at 2.04 Å (5 O), Zn at 2.29 Å (5 O)", "atoms_within_3.5_Å_of_the_moving_O_xyz": "O 0.00 0.00 0.00; O 0.35 -1.42 1.21; O 0.24 1.42 -1.29; Ga 0.41 1.93 0.54; Zn -2.19 -0.27 -0.61; Zn 0.99 -0.09 2.51; Zn 1.87 0.15 -2.01; O 1.48 -1.83 -1.43; O 1.95 1.50 1.56; Ga 1.81 -2.25 0.40; O -1.47 -0.99 -2.34; Zn -1.49 -2.33 1.41; O -0.89 2.49 1.65; O -2.82 -1.00 1.11; In -0.46 -2.69 -1.75; O -2.85 1.58 -0.86", "imaginary_wavenumber_cm⁻¹": 285}, "end": {"it_is": "a peroxide ion", "bonds": ["O–O at 1.499 Å"], "its_anions": [{"atom": "O", "its_metals_(and_how_many_O_each_has)": "Ga at 1.90 Å (4 O), Zn at 1.99 Å (4 O)", "Bader_charge_e": -0.73}, {"atom": "O", "its_metals_(and_how_many_O_each_has)": "Ga at 2.10 Å (5 O), Zn at 2.23 Å (5 O)", "Bader_charge_e": -0.69}]}, "end_over_the_start_eV": {"r²SCAN": 0.66, "HSE06": 0.76, "DD-PBE0": 0.78, "HISS": 0.82, "HSE06, relaxed": 0.78}, "barrier_eV": {"r²SCAN": 1.1, "HSE06": 1.53, "DD-PBE0": 1.6, "HISS": 1.89, "HSE06, relaxed": 1.55}, "barrier's_range_across_methods": {"eV": 0.78, "percent_of_their_mean": 51}, "zero-point_change_eV": -0.06, "rates": {"100 °C": {"prefactor_THz": 12.0, "log10_of_the_rate_per_second": {"r²SCAN": -1.8, "HSE06": -7.6, "DD-PBE0": -8.5, "HISS": -12.4, "HSE06, relaxed": -7.9}, "range_in_decades": 10.6}, "250 °C": {"prefactor_THz": 9.0, "log10_of_the_rate_per_second": {"r²SCAN": 2.3, "HSE06": -1.8, "DD-PBE0": -2.4, "HISS": -5.2, "HSE06, relaxed": -2.0}, "range_in_decades": 7.5}, "400 °C": {"prefactor_THz": 8.0, "log10_of_the_rate_per_second": {"r²SCAN": 4.6, "HSE06": 1.5, "DD-PBE0": 0.9, "HISS": -1.2, "HSE06, relaxed": 1.3}, "range_in_decades": 5.9}}}], "barriers_of_the_other_hops_that_were_found,_in_r²SCAN_at_the_lower_cutoff_eV": [1.21, 1.27, 1.38, 1.38, 1.54, 1.89, 2.47, 3.01], "notes": ["In r²SCAN, HSE06, DD-PBE0, HISS and relaxed HSE06, another charge's lowest form lies under the top of every hop that was found, so it may sooner change its charge in a film that has free electrons. Doing so in place may take more."]}], "note_on_the_runs": "A run of rough relaxations has up to four, with the time of all and the steps of the longest.", "run_times": ["rough r²SCAN relaxations of a search, in our DFT code, 15 runs (169 atoms): 293 to 1,551 s each on 4 vCPUs (AMD EPYC, Intel Xeon).", "rough r²SCAN bands, with their saddles and descents, in our DFT code, 25 runs (169 atoms): 223 to 4,007 s each on 4 vCPUs (AMD EPYC, AMD EPYC 9755, Intel Xeon).", "r²SCAN saddle search and single point, in our DFT code, 3 runs (169 atoms): 259 to 428 s each on 8 vCPUs (AMD EPYC, AMD EPYC 9755).", "single points in HSE06, DD-PBE0, HISS, with the search for lower states, in our DFT code, 6 runs (169 atoms): 38 to 51 s each on one H100.", "HSE06 saddle search and single point, in our DFT code, 3 runs (169 atoms): 29 to 31 s each on one H100.", "r²SCAN relaxation and single point, in our DFT code, 3 runs (169 atoms): 226 to 621 s each on 8 vCPUs (AMD EPYC, AMD EPYC 9755, Intel Xeon).", "HSE06 relaxation and single point, in our DFT code, 3 runs (169 atoms): 23 s each on one H100.", "the whole cell's rough r²SCAN force constants, by finite differences, in our DFT code, 5 runs (169 atoms): 173 to 269 s each on one H100."]}